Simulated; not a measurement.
{"property": "how strain changes a point defect's energies", "host": "SiGe ordered as zinc blende", "formula": "SiGe", "defect": "Ir on a site of Si", "symbol": "Ir_Si", "method": "Plane-wave PAW DFT, in a supercell of 256 sites with one k-point away from Γ, Gaussian smearing of 0.01 eV and no symmetry, at 0 K and without vibrations, dispersion or spin–orbit coupling. Each charge starts from its own lowest site, structure and spin, which a search of many sites, rebonded shapes and random moves had found in r²SCAN and HSE06, without strain. Other low shapes or spins were tried again here, and any that came lower was taken. HSE06 relaxed the atoms to 0.005 eV/Å without strain, and to 0.01 at each strain of the series. DD-r²SCAN and r²SCAN each moved the atoms again, without strain. Each method has its own lattice and elastic constants, and its cutoff's middle is 390 eV in HSE06, 570 eV in DD-r²SCAN and 570 eV in r²SCAN. DD-r²SCAN is a dielectric-dependent global hybrid on r²SCAN, whose 7.7% of exact exchange is the inverse of r²SCAN's optical permittivity. G₀W₀ gives only the slope of the host's gap, on r²SCAN's orbitals and lattice and among 6×6×6 k-points. Each relaxed cell was searched for lower electronic states, with an open shell's net spin held. A strained one starts from the unstrained structure and magnetic order, so another form may come lower under strain. Dipoles come from the stress less the perfect supercell's, averaged over the defect's own symmetry. Charged formation energies have Kumagai and Oba's correction, with r²SCAN's static permittivity and its slope in the strain. Their dipoles take the band edge's own slope, in place of the program's estimated offset.", "known_error": "Against measurements, and as a share of their mean size, HSE06 missed the volumes of 12 dopants in Si, Ge, GaAs and diamond by 20% on average, the pressure shifts of 16 levels in Si, Ge, GaAs and InP by 19%, and the traceless dipoles of 6 defects in Si and diamond by 26%, with every clear sign right. Most of those levels' shifts are largely the band's own. No other host was checked, and so no oxide or nitride.", "definitions": "Strain and stress are positive in tension. The conventional cell's a lies along x and its b in the plane of x and y, and tensors are listed as xx, yy, zz, yz, xz and xy. The elastic dipole is minus the formation energy's slope in the strain, with the atoms' chemical potentials fixed. The relaxation volume is that energy's slope in the pressure, where 1 Å³ is 6.24 meV/GPa. It's the crystal's change of volume at a fixed number of sites. An atom's listed neighbours are only its nearest, and may leave out bonds that are over about a tenth longer. A charged defect's values depend on where its electrons go, and have the Fermi level tied to the valence band's top unless they name the conduction band. Where a strain splits either edge, dipoles and slopes take its mean, while the series takes the highest valence state and the lowest conduction one. Under biaxial strain the crystal is a film on the named plane with a free face, and under uniaxial stress a bar along the named direction with free sides, both by linear elasticity. Slopes are for the printed orientation under each equivalent plane or direction. The series takes at each sign the one that lowers the energy most, as if the defect could turn. Each charge is oriented and turned by itself, so the difference of two charges' printed slopes needn't be a level's.", "notes": ["At the charge -1: The search met a lower arrangement of the same atoms, as another defect or with the host rebuilt, so this one is only metastable.", "At the charge -1: Another spin lay close in the search, so the spin is uncertain."], "host_crystal": {"space_group": "F-43m", "a_b_c_Å": {"HSE06": [5.551, 5.551, 5.551], "DD-r²SCAN": [5.538, 5.538, 5.538], "r²SCAN": [5.547, 5.547, 5.547]}, "volume_per_atom_Å3": {"HSE06": 21.38, "DD-r²SCAN": 21.24, "r²SCAN": 21.33}, "bulk_modulus_GPa": {"HSE06": 85, "DD-r²SCAN": 87, "r²SCAN": 84}, "elastic_constants_in_HSE06_GPa": {"C11": 150, "C12": 53, "C44": 76}, "band_gap_eV": {"HSE06": 1.1, "DD-r²SCAN": 1.08, "r²SCAN": 0.77}, "gap_under_pressure_meV_per_GPa": {"HSE06": -17.6, "DD-r²SCAN": -16.5, "r²SCAN": -17.6, "G₀W₀": -11.4}, "dipole_to_add_per_unit_charge_for_the_conduction_band_in_HSE06_eV": [-1.5, -1.5, -1.5, 0.0, 0.0, 0.0]}, "states": [{"charge": 1, "net_spin_μB": 0, "structure_in_HSE06": {"point_group_within_0.04_Å": "-43m", "in_words": "One Ir has 4 Ge at 2.40 Å, and lies on a site of Si, which in the perfect crystal has 4 neighbours at a mean 2.40 Å.", "nearest_atoms_Å": ["Ir 0.00 0.00 0.00", "Ge 1.38 -1.38 -1.38", "Ge -1.38 1.38 -1.38", "Ge -1.38 -1.38 1.38", "Ge 1.38 1.38 1.38"]}, "Bader_charges_and_volumes_in_HSE06": "Ir -0.78 e and 27.3 Å³; the perfect host's Ge -0.29 e and 23.2 Å³; the perfect host's Si +0.29 e and 19.6 Å³", "elastic_dipole_eV": {"HSE06": [-0.2, -0.2, -0.2, 0.0, 0.0, 0.0], "DD-r²SCAN": [0.0, 0.0, 0.0, 0.0, 0.0, 0.0], "r²SCAN": [0.0, 0.0, 0.0, 0.0, 0.0, 0.0]}, "relaxation_volume_Å3": {"HSE06": -0.3, "DD-r²SCAN": -0.1, "r²SCAN": 0.1}, "relaxation_volume_with_the_Fermi_level_at_the_conduction_band_Å3": {"HSE06": -3.2, "DD-r²SCAN": -2.7, "r²SCAN": -2.8}, "slopes_of_the_formation_energy": {"meV_per_%_of_biaxial_strain": {"(0 0 1), (0 1 0), (1 0 0)": {"HSE06": 2, "DD-r²SCAN": 1, "r²SCAN": 0}}, "meV_per_%_of_strain_under_uniaxial_stress": {"[1 1 0], [1 -1 0], [1 0 -1], [0 1 1], [0 1 -1], [1 0 1]": {"HSE06": 1, "DD-r²SCAN": 0, "r²SCAN": 0}}}}, {"charge": 0, "net_spin_μB": 1, "structure_in_HSE06": {"point_group_within_0.04_Å": "mm2", "in_words": "One Ir has 4 Ge at 2.38 to 2.39 Å, and lies on a site of Si, which in the perfect crystal has 4 neighbours at a mean 2.40 Å. The largest moments, in μB, are 0.31 on Ir, 0.10 on Ge and 0.10 on Ge.", "nearest_atoms_Å": ["Ir 0.00 0.00 0.00", "Ge 1.34 -1.45 -1.34", "Ge -1.45 1.22 -1.45", "Ge -1.34 -1.45 1.34", "Ge 1.45 1.22 1.45"]}, "Bader_charges_and_volumes_in_HSE06": "Ir -0.80 e and 27.2 Å³", "elastic_dipole_eV": {"HSE06": [0.9, -2.5, 0.9, 0.0, 4.0, 0.0], "DD-r²SCAN": [1.1, -2.4, 1.1, 0.0, 4.0, 0.0], "r²SCAN": [1.1, -2.2, 1.1, 0.0, 3.9, 0.0]}, "relaxation_volume_Å3": {"HSE06": -0.4, "DD-r²SCAN": -0.2, "r²SCAN": -0.1}, "slopes_of_the_formation_energy": {"meV_per_%_of_biaxial_strain": {"(0 0 1), (1 0 0)": {"HSE06": 22, "DD-r²SCAN": 21, "r²SCAN": 19}, "(0 1 0)": {"HSE06": -36, "DD-r²SCAN": -38, "r²SCAN": -37}}, "meV_per_%_of_strain_under_uniaxial_stress": {"[1 1 0], [1 -1 0], [0 1 1], [0 1 -1]": {"HSE06": 11, "DD-r²SCAN": 10, "r²SCAN": 9}, "[1 0 -1]": {"HSE06": 25, "DD-r²SCAN": 24, "r²SCAN": 23}, "[1 0 1]": {"HSE06": -59, "DD-r²SCAN": -60, "r²SCAN": -58}}}}, {"charge": -1, "net_spin_μB": 0, "structure_in_HSE06": {"point_group_within_0.04_Å": "mm2", "in_words": "One Ir has 4 Ge at 2.36 to 2.37 Å, and lies 0.26 Å from a site of Si, which in the perfect crystal has 4 neighbours at a mean 2.40 Å.", "nearest_atoms_Å": ["Ir 0.00 0.00 0.00", "Ge -1.52 0.98 -1.52", "Ge 1.52 0.98 1.52", "Ge 1.28 -1.53 -1.28", "Ge -1.28 -1.53 1.28"]}, "Bader_charges_and_volumes_in_HSE06": "Ir -0.81 e and 26.6 Å³", "elastic_dipole_eV": {"HSE06": [1.7, -5.3, 1.7, 0.0, 8.1, 0.0], "DD-r²SCAN": [2.0, -5.0, 2.0, 0.0, 8.0, 0.0], "r²SCAN": [2.0, -4.8, 2.0, 0.0, 7.8, 0.0]}, "relaxation_volume_Å3": {"HSE06": -1.2, "DD-r²SCAN": -0.6, "r²SCAN": -0.5}, "relaxation_volume_with_the_Fermi_level_at_the_conduction_band_Å3": {"HSE06": 1.7, "DD-r²SCAN": 2.0, "r²SCAN": 2.3}, "slopes_of_the_formation_energy": {"meV_per_%_of_biaxial_strain": {"(0 0 1), (1 0 0)": {"HSE06": 48, "DD-r²SCAN": 44, "r²SCAN": 42}, "(0 1 0)": {"HSE06": -73, "DD-r²SCAN": -76, "r²SCAN": -74}}, "meV_per_%_of_strain_under_uniaxial_stress": {"[1 1 0], [1 -1 0], [0 1 1], [0 1 -1]": {"HSE06": 23, "DD-r²SCAN": 21, "r²SCAN": 20}, "[1 0 -1]": {"HSE06": 49, "DD-r²SCAN": 47, "r²SCAN": 45}, "[1 0 1]": {"HSE06": -119, "DD-r²SCAN": -120, "r²SCAN": -116}}}}], "levels": [{"transition": "(+1/0)", "above_the_valence_band_eV": {"HSE06": 0.54, "DD-r²SCAN": 0.53, "r²SCAN": 0.41}, "growth_of_its_distance_from_the_valence_band_meV_per_GPa": {"HSE06": -1, "DD-r²SCAN": 0, "r²SCAN": -1}, "growth_of_its_distance_from_the_conduction_band_meV_per_GPa": {"HSE06": -17, "DD-r²SCAN": -16, "r²SCAN": -17}}, {"transition": "(0/-1)", "above_the_valence_band_eV": {"HSE06": 0.84, "DD-r²SCAN": 0.87, "r²SCAN": 0.73}, "growth_of_its_distance_from_the_valence_band_meV_per_GPa": {"HSE06": -4, "DD-r²SCAN": -3, "r²SCAN": -3}, "growth_of_its_distance_from_the_conduction_band_meV_per_GPa": {"HSE06": -13, "DD-r²SCAN": -14, "r²SCAN": -15}}], "agreement_of_the_methods": "Each of the defect's volumes and slopes has 3 methods. Of the 16 that aren't close to zero, they agree on every sign, and their range is a median 12% of the largest size. They agree on the order of the charges' volumes.", "series_in_HSE06": {"hydrostatic_pressure": {"volume_change_%": [-1.5, 0.0, 1.5], "pressure_GPa": [1.32, 0.0, -1.23], "band_gap_eV": [1.074, 1.096, 1.118], "charge_+1": {"change_in_formation_energy_meV": [-2, 0, 4], "the_same_at_the_conduction_band_meV": [-25, 0, 25], "mean_distance_from_Ir_to_its_4_nearest_Ge_Å": [2.387, 2.395, 2.403]}, "charge_0": {"change_in_formation_energy_meV": [-3, 0, 4], "mean_distance_from_Ir_to_its_4_nearest_Ge_Å": [2.377, 2.385, 2.393]}, "charge_-1": {"change_in_formation_energy_meV": [-10, 0, 8], "mean_distance_from_Ir_to_its_4_nearest_Ge_Å": [2.358, 2.365, 2.372]}, "(+1/0)_above_the_valence_band_eV": [0.537, 0.537, 0.538], "(0/-1)_above_the_valence_band_eV": [0.836, 0.842, 0.847]}, "biaxial_strain_on_(0 0 1)_unless_another_is_named": {"strain_%": [-2.0, -1.0, 0.0, 1.0, 2.0], "stress_GPa": [-3.53, -1.71, 0.0, 1.6, 3.09], "volume_change_per_unit_strain": 1.29, "band_gap_eV": [0.855, 0.977, 1.096, 0.923, 0.755], "rise_of_the_valence_top_beyond_its_mean_slope_meV": [99, 47, 0, 88, 174], "what_spin–orbit_coupling_would_add_to_that_rise_meV": [1, 0, 0, -29, -40], "charge_+1": {"change_in_formation_energy_meV": [79, 41, 0, 87, 166], "the_same_at_the_conduction_band_meV": [-163, -78, 0, -86, -176], "mean_distance_from_Ir_to_its_4_nearest_Ge_Å": [2.381, 2.388, 2.395, 2.402, 2.409]}, "charge_0": {"plane": ["(0 0 1)", "(0 0 1)", null, "(0 1 0)", "(0 1 0)"], "change_in_formation_energy_meV": [-145, -56, 0, -37, -77], "mean_distance_from_Ir_to_its_4_nearest_Ge_Å": [2.372, 2.379, 2.385, 2.392, 2.399]}, "charge_-1": {"plane": ["(0 0 1)", "(0 0 1)", null, "(0 1 0)", "(0 1 0)"], "change_in_formation_energy_meV": [-338, -144, 0, -162, -322], "mean_distance_from_Ir_to_its_4_nearest_Ge_Å": [2.355, 2.361, 2.365, 2.372, 2.378]}, "(+1/0)_above_the_valence_band_eV": [0.314, 0.441, 0.537, 0.413, 0.295], "(0/-1)_above_the_valence_band_eV": [0.649, 0.754, 0.842, 0.718, 0.597]}, "uniaxial_stress_along_[1 1 0]_unless_another_is_named": {"strain_%": [-1.0, 0.0, 1.0], "stress_GPa": [-1.62, 0.0, 1.55], "volume_change_per_unit_strain": 0.62, "band_gap_eV": [0.991, 1.096, 1.006], "rise_of_the_valence_top_beyond_its_mean_slope_meV": [71, 0, 42], "what_spin–orbit_coupling_would_add_to_that_rise_meV": [-24, 0, -8], "charge_+1": {"change_in_formation_energy_meV": [68, 0, 41], "the_same_at_the_conduction_band_meV": [-37, 0, -49], "mean_distance_from_Ir_to_its_4_nearest_Ge_Å": [2.392, 2.395, 2.399]}, "charge_0": {"direction": ["[1 0 -1]", null, "[1 0 1]"], "change_in_formation_energy_meV": [-27, 0, -59], "mean_distance_from_Ir_to_its_4_nearest_Ge_Å": [2.382, 2.385, 2.388]}, "charge_-1": {"direction": ["[1 0 -1]", null, "[1 0 1]"], "change_in_formation_energy_meV": [-123, 0, -158], "mean_distance_from_Ir_to_its_4_nearest_Ge_Å": [2.362, 2.365, 2.369]}, "(+1/0)_above_the_valence_band_eV": [0.442, 0.537, 0.438], "(0/-1)_above_the_valence_band_eV": [0.746, 0.842, 0.742]}}, "run_times": ["HSE06 relaxation and search for lower states of the perfect supercell, in the DFT code (256 atoms): 55 s on one H200.", "HSE06 relaxation and search for lower states, in the DFT code, 3 runs (256 atoms): 73 to 143 s each on one H100.", "HSE06 relaxations and searches for lower states under strain of the perfect supercell, in the DFT code, 5 runs (256 atoms): 92 to 180 s each on one H200.", "HSE06 relaxations and searches for lower states under strain, in the DFT code, 3 runs (256 atoms): 495 to 663 s each on one H100.", "HSE06 relaxations and searches for lower states under strain of the perfect supercell, in the DFT code (256 atoms): 205 s on one H100.", "r²SCAN relaxation and search for lower states of the perfect supercell, in the DFT code (256 atoms): 176 s on 32 vCPUs (AMD EPYC).", "r²SCAN relaxation, in the DFT code (256 atoms): 1,451 s on 16 vCPUs (Intel Xeon).", "r²SCAN relaxation, in the DFT code (256 atoms): 569 s on 32 vCPUs (Intel Xeon).", "HSE06 relaxation, in the DFT code, 2 runs (256 atoms): 38 s each on one H100.", "DD-r²SCAN relaxation and search for lower states of the perfect supercell, in the DFT code (256 atoms): 102 s on one H200.", "DD-r²SCAN relaxation and search for lower states, in the DFT code, 3 runs (256 atoms): 119 to 152 s each on one H100.", "r²SCAN relaxation and search for lower states, in the DFT code, 3 runs (256 atoms): 356 to 594 s each on 32 vCPUs (AMD EPYC)."]}